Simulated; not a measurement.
{"formula": "Mg6Ga2N", "space_group": "Fm-3m", "property": "Bader charges", "method": {"name": "r²SCAN, with Bader's analysis of the density", "program": "our DFT code", "known_error": "In our tests on over 100 crystals, our DFT code's and VASP's mean charges of an element differed by 0.01 e in the median, and by about 0.3 e at most, in perchlorates, where our DFT code's match a calculation with all the electrons."}, "notes": ["A Bader charge is not an oxidation state: in a salt it's usually smaller, and in an alloy it also counts how the atoms share the space.", "Our own script averages the atoms' charges, and gives any maximum of the density on a bond between two like atoms of a non-metal or metalloid to those atoms.", "Electrons between the atoms, as in an electride, count as an atom's unless the density has a maximum there."], "structure": {"cell": {"a": 8.575}, "sites": [["Mg", "24e", 0.2463, 0, 0], ["Ga", "8c", 0.25, 0.25, 0.25], ["N", "4a", 0, 0, 0]], "relaxed_in": "r²SCAN", "starting_structure": "a guess, made by putting other elements into a known structure and scaling its cell"}, "values": {"mean_charges_e": {"Mg": 1.47, "Ga": -3.11, "N": -2.59}, "mean_basin_volumes_Å3": {"Mg": 7.3, "Ga": 46.7, "N": 20.6}}, "ground_state": {"method": "r²SCAN", "program": "our DFT code", "energy_above_hull_meV_per_atom": 56, "magnetic_order": "none"}, "run_times": {"this_property": ["Our DFT code, r²SCAN single point with Bader charges (9 atoms, 8×8×8 k-mesh): 11 s on 4 vCPUs (AMD EPYC)."]}}